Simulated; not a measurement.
{"series": "Selective deposition: MoCl₅ [molybdenum pentachloride] on a layer of acetone on each surface", "what_changes": "the surface", "about": "These values are gathered from the members' own records, and the series may have further members that aren't given here. A pair of members is compared in the methods that have both. The methods disagree on it if two put it in opposite orders, each by more than any stated margin, and it's otherwise too close to tell if one is within that margin. Signs are counted likewise. A percentage is null where the mean size is within the margin. Agreement between methods doesn't show that they're right.", "quantities": [{"quantity": "the whole precursor's adsorption energy on the full layer, in eV", "methods_and_checks": ["Plane-wave PAW DFT on slabs in the DFT code. Learned potentials proposed the structures, r²SCAN+rVV10 converged them, and any other method is a single point on those. Energies have no zero-point terms. Each member has the fastest of its searched reactions, by transition-state theory at 250 °C and 10 Pa, so the sort can change along the series. A product can fall back until its by-product leaves, or until a further step uses it up, which is assumed to take a second. An H atom that splits off an arriving molecule on a metal is assumed not to return. The layer is one packing in a small periodic cell, on an ideal slab, and a missing molecule repeats in every cell. A real layer has a range of gaps, and boundaries and dirt, and can spread aside to make room. A co-reactant can also change it, as by hydrolysing a silane's remaining ligands. So these numbers don't say whether a real film grows. No barrier in a layer has been checked against a measurement. Forty cases on layers were searched again, from another seed and with twice the effort. In r²SCAN+rVV10, 76 bound states moved by 0.06 eV on average (5% of the binding), and three were lower by 0.2 to 0.9 eV. 126 reactions' tops moved by 0.15 eV (13% of their mean distance from the gas's level): 12 were lower by 0.2 to 1.3 eV, and 14 higher by 0.2 to 1.0. So the fastest rate at 250 °C moved over a hundredfold on 17 of 75 faces. Both searches share their potentials and their rules for sites, and can miss the same path. These are calculated steps on ideal slabs, and no forecast of whether or where a film grows, even where the methods agree. A rule that we built on such steps called 22 of 50 published cases of selective deposition rightly (44%), where always saying “no selectivity” gets 25."], "members": [{"member": "bare W(110)", "note": "It's held by a transfer of charge, with no bond, and so this depends on its coverage.", "r²SCAN+rVV10": -1.95, "rev-vdW-DF2": -1.53, "optB88-vdW": -1.77}]}, {"quantity": "the energy of the fastest reaction's top on the full layer, from the reactants, in eV", "methods_and_checks": ["Plane-wave PAW DFT on slabs in the DFT code. Learned potentials proposed the structures, r²SCAN+rVV10 converged them, and any other method is a single point on those. Energies have no zero-point terms. Each member has the fastest of its searched reactions, by transition-state theory at 250 °C and 10 Pa, so the sort can change along the series. A product can fall back until its by-product leaves, or until a further step uses it up, which is assumed to take a second. An H atom that splits off an arriving molecule on a metal is assumed not to return. The layer is one packing in a small periodic cell, on an ideal slab, and a missing molecule repeats in every cell. A real layer has a range of gaps, and boundaries and dirt, and can spread aside to make room. A co-reactant can also change it, as by hydrolysing a silane's remaining ligands. So these numbers don't say whether a real film grows. No barrier in a layer has been checked against a measurement. Forty cases on layers were searched again, from another seed and with twice the effort. In r²SCAN+rVV10, 76 bound states moved by 0.06 eV on average (5% of the binding), and three were lower by 0.2 to 0.9 eV. 126 reactions' tops moved by 0.15 eV (13% of their mean distance from the gas's level): 12 were lower by 0.2 to 1.3 eV, and 14 higher by 0.2 to 1.0. So the fastest rate at 250 °C moved over a hundredfold on 17 of 75 faces. Both searches share their potentials and their rules for sites, and can miss the same path. These are calculated steps on ideal slabs, and no forecast of whether or where a film grows, even where the methods agree. A rule that we built on such steps called 22 of 50 published cases of selective deposition rightly (44%), where always saying “no selectivity” gets 25."], "members": [{"member": "bare W(110)", "note": "[C₃H₅O]* + MoCl₅ → Cl* + [C₃H₅O]MoCl₄, where the inhibitor's group is in square brackets. Its top is a constrained structure, and no saddle.", "r²SCAN+rVV10": -0.77, "rev-vdW-DF2": -0.2, "optB88-vdW": -0.36}]}, {"quantity": "the whole precursor's adsorption energy on the layer with one molecule missing, in eV", "methods_and_checks": ["Plane-wave PAW DFT on slabs in the DFT code. Learned potentials proposed the structures, r²SCAN+rVV10 converged them, and any other method is a single point on those. Energies have no zero-point terms. Each member has the fastest of its searched reactions, by transition-state theory at 250 °C and 10 Pa, so the sort can change along the series. A product can fall back until its by-product leaves, or until a further step uses it up, which is assumed to take a second. An H atom that splits off an arriving molecule on a metal is assumed not to return. The layer is one packing in a small periodic cell, on an ideal slab, and a missing molecule repeats in every cell. A real layer has a range of gaps, and boundaries and dirt, and can spread aside to make room. A co-reactant can also change it, as by hydrolysing a silane's remaining ligands. So these numbers don't say whether a real film grows. No barrier in a layer has been checked against a measurement. Forty cases on layers were searched again, from another seed and with twice the effort. In r²SCAN+rVV10, 76 bound states moved by 0.06 eV on average (5% of the binding), and three were lower by 0.2 to 0.9 eV. 126 reactions' tops moved by 0.15 eV (13% of their mean distance from the gas's level): 12 were lower by 0.2 to 1.3 eV, and 14 higher by 0.2 to 1.0. So the fastest rate at 250 °C moved over a hundredfold on 17 of 75 faces. Both searches share their potentials and their rules for sites, and can miss the same path. These are calculated steps on ideal slabs, and no forecast of whether or where a film grows, even where the methods agree. A rule that we built on such steps called 22 of 50 published cases of selective deposition rightly (44%), where always saying “no selectivity” gets 25."], "members": [{"member": "bare W(110)", "r²SCAN+rVV10": -2.94, "rev-vdW-DF2": -2.56, "optB88-vdW": -2.75}]}, {"quantity": "the energy of the fastest reaction's top on the layer with one molecule missing, from the reactants, in eV", "methods_and_checks": ["Plane-wave PAW DFT on slabs in the DFT code. Learned potentials proposed the structures, r²SCAN+rVV10 converged them, and any other method is a single point on those. Energies have no zero-point terms. Each member has the fastest of its searched reactions, by transition-state theory at 250 °C and 10 Pa, so the sort can change along the series. A product can fall back until its by-product leaves, or until a further step uses it up, which is assumed to take a second. An H atom that splits off an arriving molecule on a metal is assumed not to return. The layer is one packing in a small periodic cell, on an ideal slab, and a missing molecule repeats in every cell. A real layer has a range of gaps, and boundaries and dirt, and can spread aside to make room. A co-reactant can also change it, as by hydrolysing a silane's remaining ligands. So these numbers don't say whether a real film grows. No barrier in a layer has been checked against a measurement. Forty cases on layers were searched again, from another seed and with twice the effort. In r²SCAN+rVV10, 76 bound states moved by 0.06 eV on average (5% of the binding), and three were lower by 0.2 to 0.9 eV. 126 reactions' tops moved by 0.15 eV (13% of their mean distance from the gas's level): 12 were lower by 0.2 to 1.3 eV, and 14 higher by 0.2 to 1.0. So the fastest rate at 250 °C moved over a hundredfold on 17 of 75 faces. Both searches share their potentials and their rules for sites, and can miss the same path. These are calculated steps on ideal slabs, and no forecast of whether or where a film grows, even where the methods agree. A rule that we built on such steps called 22 of 50 published cases of selective deposition rightly (44%), where always saying “no selectivity” gets 25."], "members": [{"member": "bare W(110)", "note": "MoCl₅ → MoCl₄* + Cl*. Somewhere on its path inhibitors have moved across the face, with no barrier calculated for that.", "r²SCAN+rVV10": -2.51, "rev-vdW-DF2": -2.11, "optB88-vdW": -2.28}]}]}